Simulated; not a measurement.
{"material": "amorphous Ge₃₃Si₁₈Ga₇Se₄₂", "family": "chalcogenide glasses", "design": {"Ge": 33, "As": 0, "Sb": 0, "Si": 18, "Ga": 7, "chalcogens": {"Se": 100}}, "nominal_atomic_percent": {"Ge": 33, "Si": 18, "Ga": 7, "Se": 42.0}, "method": "One small cell of this glass, which a learned potential quenched from the melt. r²SCAN-D3 in the DFT code relaxed the atoms without spin, in a cell whose volume the potential had set, and HSE06 was run on the result. A gap lies between a cell's highest filled and lowest empty levels at Γ. The gap without tail states leaves about four orbitals per hundred atoms out of each band. The formation energy is from the elements' crystals, with no correction. The quench is many orders of magnitude faster than any real melt's, and the glass has no hydrogen or pores, so a deposited film may be denser or lighter. This composition may crystallise or unmix when it is really melted. In tests r²SCAN-D3 lowered the potential's resting cells by 20 to 75 meV/atom, so the potential's structures are approximate.", "check_against_measurements": "None of these values has been checked against measurements.", "atoms_in_the_cell": {"Ga": 6, "Ge": 27, "Se": 35, "Si": 15}, "shows_crystalline_order": false, "formation_energy_ev_per_atom": -0.125, "r2scan_gap_ev": 0.319, "r2scan_gap_without_tail_states_ev": 1.315, "hse06_gap_ev": 0.572, "hse06_gap_without_tail_states_ev": 1.673, "relaxation": {"converged": true, "steps": 12, "energy_change_ev": -1.818, "largest_force_left_ev_per_angstrom": 0.021}, "structure_from_the_learned_potential": {"cubic_cell_side_angstrom": 12.986, "positions_angstrom": {"Ga": [[6.807, 7.187, 3.331], [7.176, 11.97, 2.006], [10.472, 5.222, 3.298], [5.336, 11.403, 0.573], [0.722, 1.215, 11.057], [9.857, 4.042, 8.824]], "Ge": [[7.256, 8.689, 12.565], [4.679, 12.777, 4.728], [12.204, 8.75, 3.721], [0.51, 7.358, 2.003], [3.002, 7.203, 2.048], [1.732, 11.342, 7.258], [7.699, 10.94, 6.811], [10.747, 3.366, 6.525], [2.973, 10.898, 10.483], [0.757, 10.589, 9.43], [12.345, 12.097, 10.81], [4.376, 6.895, 4.009], [3.865, 5.506, 0.422], [7.924, 6.586, 11.302], [10.098, 6.141, 10.187], [6.664, 5.756, 9.343], [4.009, 11.31, 8.267], [2.979, 0.179, 11.515], [5.889, 10.548, 5.115], [7.82, 0.318, 7.865], [5.007, 2.285, 1.581], [3.055, 8.859, 11.884], [0.704, 8.085, 12.416], [12.089, 12.787, 3.692], [4.006, 8.912, 5.329], [11.341, 0.276, 1.26], [1.249, 5.713, 11.554]], "Se": [[6.394, 0.922, 3.342], [3.777, 9.479, 1.135], [12.826, 5.212, 2.737], [6.471, 4.055, 5.278], [9.964, 10.744, 5.935], [6.613, 10.889, 11.359], [6.147, 5.193, 1.598], [10.015, 11.9, 10.032], [3.325, 3.225, 3.229], [3.528, 0.096, 0.872], [2.883, 4.236, 6.711], [12.866, 2.232, 0.261], [10.877, 8.218, 9.291], [0.778, 10.745, 3.536], [4.812, 1.402, 10.497], [7.801, 1.713, 12.751], [0.323, 8.002, 5.83], [9.768, 5.764, 5.66], [1.204, 2.995, 9.468], [7.831, 8.974, 8.225], [4.385, 5.439, 9.997], [11.624, 5.559, 12.022], [0.859, 1.296, 4.347], [9.566, 9.424, 12.863], [9.686, 2.952, 2.83], [4.31, 7.937, 7.494], [7.237, 9.803, 3.267], [1.159, 6.606, 9.209], [5.668, 1.139, 6.751], [10.699, 2.281, 10.317], [9.119, 6.856, 2.01], [8.974, 1.509, 5.864], [11.914, 0.615, 7.532], [12.431, 11.391, 0.121], [7.476, 3.603, 8.837]], "Si": [[8.126, 5.427, 0.443], [8.878, 11.335, 11.901], [0.038, 8.384, 10.005], [4.145, 0.744, 8.426], [1.012, 0.586, 6.52], [4.626, 7.0, 11.646], [8.947, 12.877, 0.661], [1.71, 9.759, 5.465], [7.451, 6.148, 5.457], [4.248, 4.572, 4.838], [6.532, 7.284, 7.42], [10.647, 12.892, 5.701], [2.37, 2.163, 7.695], [11.089, 3.32, 12.25], [9.204, 3.316, 0.665]]}}, "structure_relaxed_by_dft": {"cubic_cell_side_angstrom": 12.986, "positions_angstrom": {"Ga": [[6.823, 7.466, 3.47], [7.32, 11.908, 2.197], [10.389, 5.401, 3.244], [5.517, 11.31, 0.687], [0.744, 1.158, 11.018], [9.765, 4.013, 8.747]], "Ge": [[7.363, 8.775, 12.944], [4.687, 12.903, 4.826], [12.195, 8.775, 3.447], [0.648, 7.553, 1.757], [3.121, 7.051, 1.848], [1.543, 11.378, 7.092], [7.702, 11.022, 7.047], [10.781, 3.353, 6.504], [2.979, 10.766, 10.558], [0.766, 10.438, 9.383], [12.402, 12.072, 10.719], [4.386, 7.01, 3.902], [3.878, 5.203, 0.312], [7.535, 6.716, 11.394], [9.914, 6.155, 10.148], [6.554, 5.697, 9.242], [3.613, 11.547, 8.354], [2.974, 0.067, 11.568], [5.939, 10.724, 5.241], [7.852, 0.444, 8.045], [5.093, 2.238, 1.621], [3.335, 8.619, 11.814], [0.998, 7.748, 12.212], [12.163, 12.824, 3.722], [4.081, 9.014, 5.291], [11.525, 0.102, 1.179], [0.914, 5.388, 11.222]], "Se": [[6.472, 0.905, 3.408], [3.706, 9.421, 1.086], [12.657, 5.389, 2.415], [6.579, 4.3, 5.33], [10.01, 10.694, 6.126], [6.741, 10.889, 11.427], [5.973, 4.874, 1.647], [10.088, 11.777, 10.035], [3.501, 3.224, 3.367], [3.602, 12.844, 0.863], [2.867, 4.395, 6.692], [12.778, 2.178, 0.21], [10.73, 8.359, 9.642], [0.761, 10.841, 3.414], [4.793, 1.377, 10.596], [7.825, 1.664, 12.913], [0.498, 7.862, 5.422], [9.835, 5.91, 5.631], [1.011, 2.914, 9.339], [7.622, 9.13, 8.547], [4.236, 5.443, 9.759], [11.346, 5.634, 12.071], [0.835, 1.441, 4.224], [9.72, 9.465, 0.085], [9.704, 3.087, 2.884], [4.276, 7.842, 7.407], [7.591, 9.903, 3.641], [0.783, 6.365, 8.971], [5.732, 1.193, 6.832], [10.548, 2.303, 10.325], [8.796, 6.833, 1.977], [9.047, 1.402, 5.904], [12.02, 0.804, 7.449], [12.716, 11.33, 0.038], [7.384, 3.553, 8.903]], "Si": [[7.843, 5.323, 0.407], [9.012, 11.318, 12.005], [12.973, 8.186, 10.027], [4.127, 0.904, 8.475], [1.102, 0.734, 6.39], [4.878, 6.633, 11.588], [9.06, 12.855, 0.761], [1.687, 9.756, 5.343], [7.542, 6.399, 5.518], [4.356, 4.703, 4.86], [6.561, 7.421, 7.477], [10.721, 12.789, 5.792], [2.433, 2.283, 7.616], [10.953, 3.347, 12.233], [9.141, 3.361, 0.708]]}}, "run_times": ["a learned potential's quench at 0.5 K/ps in LAMMPS, 4 melts to a run, 4 runs (400 atoms): 8,409 to 8,988 s each on 4 vCPUs (AMD EPYC).", "a learned potential's quench of 6 small cells in LAMMPS (79 atoms): 345 s on 4 vCPUs (AMD EPYC).", "r²SCAN-D3 relaxation, 6 runs (77 to 83 atoms): 91 to 182 s each on 16 vCPUs (AMD EPYC, Intel Xeon).", "r²SCAN-D3 single point, 6 runs (77 to 83 atoms): 9 to 17 s each on 16 vCPUs (AMD EPYC, Intel Xeon).", "HSE06 single point, 6 runs (77 to 83 atoms): 28 to 36 s each on 16 vCPUs (AMD EPYC)."]}